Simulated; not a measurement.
{"material": "amorphous Si₁₆Te₈₄", "family": "chalcogenide glasses", "design": {"Ge": 0, "As": 0, "Sb": 0, "Si": 16, "Ga": 0, "chalcogens": {"Te": 100}}, "nominal_atomic_percent": {"Si": 16, "Te": 84.0}, "method": "One small cell of this glass, which a learned potential quenched from the melt. r²SCAN-D3 in the DFT code relaxed the atoms without spin, in a cell whose volume the potential had set, and HSE06 was run on the result. A gap lies between a cell's highest filled and lowest empty levels at Γ. The gap without tail states leaves about four orbitals per hundred atoms out of each band. The formation energy is from the elements' crystals, with no correction. The quench is many orders of magnitude faster than any real melt's, and the glass has no hydrogen or pores, so a deposited film may be denser or lighter. This composition may crystallise or unmix when it is really melted. In tests r²SCAN-D3 lowered the potential's resting cells by 20 to 75 meV/atom, so the potential's structures are approximate.", "check_against_measurements": "None of these values has been checked against measurements.", "atoms_in_the_cell": {"Si": 13, "Te": 68}, "shows_crystalline_order": false, "formation_energy_ev_per_atom": 0.062, "r2scan_gap_ev": 0.476, "r2scan_gap_without_tail_states_ev": 1.022, "hse06_gap_ev": 0.719, "hse06_gap_without_tail_states_ev": 1.387, "relaxation": {"converged": true, "steps": 25, "energy_change_ev": -3.616, "largest_force_left_ev_per_angstrom": 0.058}, "structure_from_the_learned_potential": {"cubic_cell_side_angstrom": 14.354, "positions_angstrom": {"Si": [[5.36, 9.44, 13.065], [8.221, 10.611, 12.386], [11.007, 4.546, 5.938], [13.421, 0.093, 9.83], [1.741, 9.751, 13.867], [4.953, 6.6, 5.698], [0.812, 13.009, 1.234], [13.81, 3.529, 8.222], [10.862, 12.222, 11.681], [9.039, 12.555, 6.118], [6.573, 0.145, 7.918], [10.945, 6.411, 2.634], [3.555, 12.119, 7.155]], "Te": [[14.147, 11.38, 13.939], [2.574, 6.278, 4.9], [12.514, 8.367, 2.283], [7.461, 3.436, 2.696], [0.44, 7.817, 9.784], [3.298, 10.423, 11.987], [8.272, 2.889, 11.833], [9.524, 9.718, 3.016], [12.54, 12.072, 9.806], [8.725, 1.237, 1.645], [1.509, 14.3, 10.423], [11.41, 13.985, 13.381], [10.314, 3.514, 13.637], [10.613, 6.237, 13.125], [2.789, 14.062, 0.022], [6.435, 6.854, 3.639], [0.906, 1.911, 3.266], [14.123, 3.37, 13.734], [13.414, 0.407, 1.75], [11.195, 12.928, 4.828], [6.185, 1.051, 5.587], [9.985, 6.645, 4.966], [9.001, 6.742, 0.987], [6.31, 5.422, 13.517], [12.102, 4.16, 2.304], [5.659, 4.489, 6.946], [2.96, 14.327, 6.09], [9.08, 6.557, 8.65], [9.637, 3.931, 7.983], [6.813, 9.692, 3.743], [9.087, 10.278, 7.284], [11.761, 9.585, 7.132], [9.113, 0.087, 7.847], [0.395, 6.828, 1.63], [5.639, 1.933, 9.447], [6.129, 5.954, 9.285], [1.446, 11.703, 3.307], [12.002, 1.55, 11.336], [4.734, 7.562, 0.263], [12.628, 4.488, 10.233], [6.989, 12.851, 4.593], [10.204, 12.319, 2.317], [6.981, 1.093, 13.499], [10.853, 2.652, 4.292], [4.91, 0.357, 11.598], [4.79, 2.691, 2.423], [1.982, 3.507, 8.396], [5.14, 8.569, 7.272], [0.398, 13.407, 5.398], [1.632, 11.563, 8.723], [3.923, 4.378, 12.358], [1.832, 3.606, 1.231], [3.788, 10.232, 5.426], [4.646, 14.265, 2.063], [1.412, 2.717, 11.478], [0.662, 7.506, 13.296], [13.059, 1.182, 7.55], [10.611, 10.0, 12.88], [3.516, 6.343, 10.464], [5.707, 12.189, 8.496], [3.088, 9.744, 1.647], [13.453, 5.083, 6.249], [11.97, 7.555, 9.115], [6.7, 11.208, 14.297], [1.048, 9.105, 7.425], [8.512, 12.568, 10.828], [2.573, 3.559, 5.554], [6.997, 8.716, 11.261]]}}, "structure_relaxed_by_dft": {"cubic_cell_side_angstrom": 14.354, "positions_angstrom": {"Si": [[5.007, 9.096, 13.013], [8.001, 10.305, 12.568], [10.866, 4.578, 5.857], [13.112, 0.258, 9.905], [1.523, 9.706, 13.781], [5.149, 6.924, 5.395], [0.714, 13.076, 1.152], [13.993, 3.698, 7.845], [10.548, 12.135, 11.636], [9.39, 12.37, 6.842], [6.628, 14.327, 8.162], [10.825, 6.617, 2.796], [3.611, 12.23, 7.031]], "Te": [[14.047, 11.45, 13.874], [2.992, 6.146, 4.25], [12.582, 8.422, 2.821], [7.561, 2.675, 3.05], [0.821, 7.614, 8.64], [3.066, 10.214, 11.826], [7.991, 3.271, 12.484], [9.454, 10.053, 2.877], [12.287, 12.188, 9.733], [9.062, 0.956, 1.41], [1.12, 0.013, 10.811], [11.347, 13.911, 13.252], [10.184, 3.52, 14.298], [10.538, 6.133, 13.207], [2.904, 13.728, 0.043], [6.121, 8.088, 3.35], [0.856, 1.879, 3.104], [14.17, 3.356, 13.426], [13.353, 0.507, 1.589], [11.884, 12.182, 6.176], [6.4, 0.754, 5.817], [9.558, 6.548, 4.978], [9.067, 7.062, 0.986], [6.343, 5.194, 13.889], [12.162, 4.425, 2.367], [6.269, 4.906, 6.404], [3.364, 0.017, 5.679], [9.293, 6.396, 8.99], [9.824, 3.881, 8.05], [6.905, 10.694, 4.109], [8.915, 10.001, 7.571], [11.744, 9.387, 7.146], [9.147, 14.281, 8.481], [14.308, 6.674, 1.414], [5.696, 1.923, 9.445], [6.033, 6.014, 8.942], [0.986, 11.782, 3.309], [11.55, 1.588, 11.397], [3.944, 7.242, 0.066], [13.36, 4.807, 10.085], [8.518, 13.529, 4.666], [11.103, 12.162, 3.396], [7.051, 0.88, 13.549], [10.715, 2.7, 4.155], [4.833, 0.486, 11.584], [4.934, 2.376, 2.098], [2.157, 3.693, 7.812], [4.86, 8.52, 7.339], [0.609, 13.806, 5.186], [1.476, 11.762, 8.349], [4.262, 4.232, 12.363], [1.688, 3.838, 0.982], [3.905, 10.381, 5.319], [4.734, 13.946, 2.042], [1.29, 2.76, 11.128], [0.118, 7.652, 13.189], [12.944, 1.345, 7.576], [10.492, 9.987, 12.98], [3.616, 6.284, 10.66], [5.545, 12.102, 8.675], [2.931, 9.425, 1.524], [13.327, 5.194, 5.955], [12.34, 7.391, 9.35], [6.407, 10.601, 0.158], [0.598, 9.585, 6.805], [8.118, 12.35, 11.106], [2.969, 3.525, 5.131], [6.784, 8.451, 11.348]]}}, "run_times": ["a learned potential's quench at 0.5 K/ps in LAMMPS, 4 melts to a run, 4 runs (400 atoms): 4,184 to 6,416 s each on 4 vCPUs (AMD EPYC).", "a learned potential's quench of 6 small cells in LAMMPS (81 atoms): 201 s on 4 vCPUs (AMD EPYC).", "r²SCAN-D3 relaxation, 6 runs (81 atoms): 338 to 1,025 s each on 16 vCPUs (AMD EPYC, Intel Xeon).", "r²SCAN-D3 single point, 6 runs (81 atoms): 10 to 18 s each on 16 vCPUs (AMD EPYC, Intel Xeon).", "HSE06 single point, 6 runs (81 atoms): 44 to 83 s each on 16 vCPUs (AMD EPYC, Intel Xeon)."]}